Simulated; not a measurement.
{"property": "segregation of a dopant, solute or vacancy to a planar fault", "host": "GaP", "host_structure": "zinc-blende", "fault": "antiphase boundary on (1 1 0)", "guest": "Ge on a site of P, at a charge of −1", "series": ["Guests on sites of P at the antiphase boundary on (1 1 0) in zinc-blende GaP"], "definition": "A segregation energy is that of the cell with the guest at a site, less that with it at the reference, 8.7 Å from the fault's middle. A negative one means that the fault binds the guest. The two elements change places across the boundary, so that as built like atoms bond, as many of each. As the clean fault relaxed, its two sides moved 0.4 Å sideways from the ideal structure's. The cell has a uniform background of opposite charge, and no free carriers. The record is for this charge alone, which needn't be the stable one.", "method": "r²SCAN in VASP 6.6.1, with plane waves and PAW, in a fixed periodic cell of 216 sites, in which the faults lie 17 Å apart and the guest 10.9 Å from its images. The learned potential PET-MAD, which knows no charge, relaxed 20 starts, with the guest or its neighbours pushed off each site. r²SCAN relaxed every atom, from each ideal site, shaken and without symmetry. It took the PAW files P, Ga and Ge_d, and our own optimiser moved the atoms. Any Bader charges are critic2's, on VASP's grid, and any moments are within the PAW spheres. The plane waves had a cutoff of 390 eV, with Gaussian smearing of 0.01 eV, and energies are taken to zero width. The k-mesh was 2×2×1, shifted off Γ. Each final structure was run with and without spin, unless it had closed shells and a gap of over 0.4 eV, and the lower state kept. HSE06 and PBEsol repeated the main sites as single points on r²SCAN's structures, at 390 and 390 eV. The structures were scaled by 1.001 for PBEsol, which brings the pure host to that functional's own volume. HSE06 began from r²SCAN's spin, at the one k-point (¼, ¼, ¼) and with a coarser grid for the orbitals, and its energies add r²SCAN's change from those to its own mesh and grid. There is no spin–orbit coupling, and no vibration or temperature. Neighbours are listed out to 2.89 Å, or to 1.22 times the nearest one's distance if that is more. The clean fault's and the perfect crystal's values are from smaller cells, with their own meshes and cutoffs. VASP's warning BRMIX is harmless where it comes from starting a charged cell with neutral atoms' densities.", "known_errors": "No segregation energy has been checked against a measurement. Wider or longer cells moved ten guests' energies by 0.003 eV (3%) on average, and at most by 0.019. A search with about three times the starts, and harder shakes, changed one of 32 cases drawn at random by over 0.01 eV: an interstitial H, by 0.08. None of those guests had a lone pair. Any checks and tests that are quoted were made in another program, our DFT code, on like cells. On 33 cases in semiconductors, the two programs' segregation energies differed on average by 0.005 eV (2%) in r²SCAN and 0.004 (2%) in HSE06, and at most by 0.04 of 1.5 eV.", "doubts": ["Some of these results are doubtful; see the notes after them."], "segregation_energy_on_the_site_nearest_the_fault's_middle_eV": {"r2SCAN": -0.399, "HSE06": -0.41, "PBEsol": -0.346}, "agreement": "The methods agree on the sign. They span 0.064, or 17% of their mean size.", "sites": [{"height_ang": -0.96, "segregation_energy_eV": {"r2SCAN": -0.399, "HSE06": -0.41, "PBEsol": -0.346}, "r2SCAN": {"without_the_guest": {"neighbours_ang": "1 P at 2.210, 2 Ga at 2.398, 1 Ga at 2.406"}, "neighbours_ang": "1 P at 2.332, 2 Ga at 2.394, 1 Ga at 2.403", "move_off_the_site_ang": 0.04, "bader_charge_e": -0.1, "gap_on_a_mesh_that_misses_the_band_edges_eV": 1.29}}, {"height_ang": -2.93, "segregation_energy_eV": {"r2SCAN": 0.087, "HSE06": 0.09, "PBEsol": 0.082}, "r2SCAN": {"without_the_guest": {"neighbours_ang": "1 Ga at 2.353, 3 Ga at 2.363"}, "neighbours_ang": "1 Ga at 2.362, 3 Ga at 2.368", "move_off_the_site_ang": 0.01, "bader_charge_e": -0.4, "gap_on_a_mesh_that_misses_the_band_edges_eV": 1.34}}, {"height_ang": -4.82, "segregation_energy_eV": {"r2SCAN": -0.027}, "r2SCAN": {"without_the_guest": {"neighbours_ang": "2 Ga at 2.367, 2 Ga at 2.378"}, "neighbours_ang": "2 Ga at 2.369, 2 Ga at 2.384", "move_off_the_site_ang": 0.01, "bader_charge_e": -0.4, "gap_on_a_mesh_that_misses_the_band_edges_eV": 1.45}}, {"height_ang": -6.78, "segregation_energy_eV": {"r2SCAN": 0.059}, "r2SCAN": {"without_the_guest": {"neighbours_ang": "2 Ga at 2.360, 2 Ga at 2.367"}, "neighbours_ang": "4 Ga at 2.365", "move_off_the_site_ang": 0.0, "bader_charge_e": -0.4, "gap_on_a_mesh_that_misses_the_band_edges_eV": 1.54}}, {"height_ang": 8.7, "role": "the reference", "stands_at_eV": 0.0, "r2SCAN": {"without_the_guest": {"neighbours_ang": "2 Ga at 2.368, 2 Ga at 2.374"}, "neighbours_ang": "2 Ga at 2.368, 2 Ga at 2.379", "move_off_the_site_ang": 0.0, "bader_charge_e": -0.4, "gap_on_a_mesh_that_misses_the_band_edges_eV": 1.62}}], "clean_fault_r2SCAN": {"energy_mJ_per_m2": 569, "expansion_along_the_normal_ang": 0.016, "volume_for_each_site_ang3": 20.44}, "perfect_crystal_r2SCAN": {"space_group": "F-43m (216)", "unstrained_cell_to_which_the_indices_refer": {"a_ang": 5.466, "b_ang": 5.466, "c_ang": 5.466, "alpha": 90.0, "beta": 90.0, "gamma": 90.0}, "bulk_modulus_at_fixed_shape_and_sites_GPa": 91, "unstrained_gap_on_its_own_denser_mesh_eV": 1.9}, "structures_r2SCAN": {"about": "The atoms are those nearest the guest, in Å from it, with z along the fault's normal.", "cell_ang": [[0.0, 10.933, 0.0], [-11.596, 0.0, 0.0], [0.0, 0.0, 34.819]], "at_a_height_of_-0.96_ang": ["Ge 0.000 0.000 0.000", "P 0.000 1.153 2.027", "Ga 1.945 -1.394 0.051", "Ga -1.947 -1.394 0.051", "Ga -0.001 1.490 -1.886", "Ga -1.913 2.532 1.926", "Ga 1.914 2.532 1.927", "P 1.948 -2.646 -1.959", "P -1.950 -2.646 -1.959", "P -0.002 0.113 -3.851", "P 3.876 0.019 0.019", "P -3.878 0.019 0.019", "Ga 0.000 -0.311 3.876", "P 1.935 2.861 -1.972", "P -1.937 2.861 -1.972", "Ga 1.959 -2.944 1.881", "Ga -1.960 -2.944 1.881"], "at_the_reference": ["Ge 0.000 0.000 0.000", "Ga -1.931 1.371 0.000", "Ga 1.931 1.371 0.000", "Ga 0.000 -1.375 -1.942", "Ga 0.000 -1.374 1.942", "P 3.872 0.008 0.000", "P -3.872 0.008 0.000", "P -1.951 2.753 -1.929", "P 1.951 2.752 -1.929", "P -1.935 -2.754 -1.944", "P -1.935 -2.753 1.944", "P -1.951 2.753 1.929", "P 1.935 -2.754 -1.944", "P 1.935 -2.754 1.944", "P 1.951 2.753 1.929", "P 0.000 -0.011 -3.909", "P 0.000 -0.011 3.909"]}, "notes_on_the_results": {"doubts": ["The two farthest sites differ by 0.059 eV, or 15% of the largest energy near the fault, so the reference is that uncertain."]}, "run_times": ["r²SCAN relaxation of the perfect crystal, in VASP (2 atoms): 101 s on 16 vCPUs (AMD EPYC).", "a search of a boundary's structures on the learned potential PET-MAD (36 atoms): 53 s on 16 vCPUs (AMD EPYC).", "r²SCAN relaxation of a fault, with single points of it and of the perfect crystal, in VASP (36 atoms): 2,203 s on 32 vCPUs (AMD EPYC).", "a search of a guest's sites and forms on the learned potential PET-MAD (216 atoms): 79 s on 16 vCPUs (Intel Xeon).", "r²SCAN runs of the wide cell without a guest, in VASP, 2 runs (216 atoms): 530 to 2,933 s each on 32 vCPUs (AMD EPYC).", "r²SCAN relaxation and single point of a guest at one site, in VASP, 5 runs (216 atoms): 2,273 to 3,749 s each on 32 vCPUs (AMD EPYC).", "HSE06 single points on r²SCAN's structures, in VASP, 3 runs (216 atoms): 2,650 to 3,399 s each on 32 vCPUs (AMD EPYC).", "PBEsol search for the perfect crystal's volume, in VASP (2 atoms): 11 s on 16 vCPUs (AMD EPYC).", "PBEsol single points on r²SCAN's structures, in VASP, 3 runs (216 atoms): 370 to 430 s each on 32 vCPUs (AMD EPYC)."]}